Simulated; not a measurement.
{"property": "nucleation of a metal on a surface: a small cluster, flat against heaped", "metal": "Sn", "atoms": 2, "substrate": "monolayer MoS₂", "series": ["Sn clusters on monolayer MoS₂, by the number of atoms", "Clusters of 2 atoms on monolayer MoS₂, by the metal", "Clusters of 2 Sn atoms, by the substrate"], "slab": "It's one free-standing layer. Its cell has 48 atoms.", "method": "Plane-wave PAW DFT in our DFT code, with a dipole correction, a 2×2 k-mesh and 0.03 eV of Gaussian smearing, from which the energies are extrapolated to none. r²SCAN+rVV10 (cutoff 450 eV) chose the structures. PBEsol (420 eV) and rev-vdW-DF2 (420 eV) relaxed those again wherever they give a value, with no wider search. Each of these has its own lattice constant. HSE06+D3(BJ) (420 eV) gives single points on r²SCAN+rVV10's structures. In our DFT code each final energy had a search for lower electronic states with collinear spins, which doesn't try every magnetic order. There is no spin–orbit, zero-point or thermal term, and no vibrations were calculated. The free atom is in each method's lowest state, which needn't be the real atom's.", "search": "The learned potentials PET-MAD-S v1.6.0 and PET-OMat-S v1.0.0 (with D3) and a third one relaxed 350 random, grown and altered starts, and any that split or came within 4.3 Å of its periodic image was dropped. r²SCAN+rVV10 at 450 eV on a 1×1 k-mesh shifted off Γ began to relax 12 of their low structures, and went on with 6, of which 1 had the full settings. A potential also chose some of the relaxations' steps, but every structure here ends on DFT's own forces (at most 0.06 eV/Å, or 0.08 in the other relaxed methods).", "definitions": "A cluster is heaped if an atom sits on top of others, or stands over 1.2 Å above one and clearly further from the slab, so an upright one counts. Any other is called flat, and can be tilted, puckered or even three-dimensional. Either may be a saddle. One under which a bond of the slab has parted counts apart, as reacted. Reactions, alloying and defects weren't searched for. But for their difference, the energies are of the lower of flat and heaped, and a positive binding is a gain.", "known_errors": "This method missed our own marks against measurements. In r²SCAN+rVV10, dimers' binding on metals had a median error of 47% (0.09 eV; always guessing the measured median gives 34%), too strong in 6 of 14, with the right sign in 10 of 11 changes over 0.1 eV. Lone atoms' binding, nearly all on metals, had a median error of 26% (0.53 eV; always guessing the measured median gives 15%), too strong in 21 of 26, with the right sign in 48 of 62 changes over 0.1 eV. Whether the flat cluster of six is the lower gave the observed wetting in 50 of 59 pairs, and wrongly said 'wets' in 9 and 'does not wet' in 0, while guessing that metals alone are wetted gets 50. No nitride, silica or passivated face was among these. A search of twice the effort from another seed, on 25 random pairs of this sort, ended over 0.1 eV lower for 8 of 129 structures and as much higher for 1 (by at most 1.2 eV, or 11% of that one's binding against free atoms). It found 6 forms that the first hadn't, and missed 3. With a denser mesh (and a metal one layer thicker) or a wider sheet, the binding per atom of 12 clusters of four against free atoms moved by at most 0.09 eV (2%). Heaped less flat moved by at most 0.11 eV (10% of its mean size), but for one case whose new search missed the lowest heap, by 2.0 eV.", "doubts": ["Some of these results are doubtful; see the notes after them."], "energies_eV": {"binding per atom, against lone adatoms": {"r²SCAN+rVV10": 0.77, "PBEsol": 0.93, "rev-vdW-DF2": 0.83, "HSE06+D3(BJ)": 0.8}, "binding of the last atom, against a lone adatom": {"r²SCAN+rVV10": 1.55, "PBEsol": 1.85, "rev-vdW-DF2": 1.67, "HSE06+D3(BJ)": 1.6}, "binding per atom, against free atoms": {"r²SCAN+rVV10": 1.96, "PBEsol": 2.12, "rev-vdW-DF2": 2.04, "HSE06+D3(BJ)": 2.16}}, "agreement_on_the_sign": {"binding per atom, against lone adatoms": "all 4 methods agree"}, "forms_not_found": {"heaped": "Of the heaped structures that r²SCAN+rVV10 followed, 4 became flat."}, "structures_in_r²SCAN+rVV10": {"surface_cell_ang": [[12.69, 0.0], [6.34, 10.99]], "flat": {"shape": "a line", "raised_atoms": 0, "distances_between_neighbours_ang": [2.83], "each_atom's_nearest_in_the_slab_ang": ["S 2.57", "S 2.56"], "heights_over_the_clean_slab's_highest_atom_but_H_ang": [2.54, 2.54], "largest_move_of_a_slab_atom_but_H_ang": 0.06, "bader_charge_e": 0.51, "atoms'_Hirshfeld_moments_muB": [0.0, 0.0], "moment_of_the_cell_muB": 0.0, "highest_filled_and_lowest_empty_level_on_the_mesh_from_the_vacuum_eV": [-4.75, -4.07], "binding_within_the_cluster_lifted_off_and_frozen_eV": 2.54, "binding_of_that_frozen_cluster_to_the_slab_eV": 1.38, "distance_to_its_periodic_image_ang": 9.9, "atoms_from_its_middle_ang": ["Sn -0.70 -1.23 0.00", "Sn 0.70 1.23 0.00"], "nearest_slab_atoms_ang": ["S 0.63 1.41 -2.56", "S -0.91 -1.27 -2.56"]}}, "states_in_HSE06+D3(BJ)": {"flat": {"moment_of_the_cell_muB": 0.0, "highest_filled_and_lowest_empty_level_on_the_mesh_from_the_vacuum_eV": [-4.76, -3.91]}, "clean slab": {"band_edges_from_the_vacuum_on_a_3x3_mesh_through_Gamma_eV": [-6.38, -4.23]}}, "lone_adatom": {"binding_against_the_free_atom_eV": {"r²SCAN+rVV10": 1.19, "PBEsol": 1.2, "rev-vdW-DF2": 1.21, "HSE06+D3(BJ)": 1.36}, "in_r²SCAN+rVV10": {"each_atom's_nearest_in_the_slab_ang": ["S 2.52"], "heights_over_the_clean_slab's_highest_atom_but_H_ang": [2.5], "largest_move_of_a_slab_atom_but_H_ang": 0.03, "bader_charge_e": 0.36, "atoms'_Hirshfeld_moments_muB": [1.3], "moment_of_the_cell_muB": 2.0, "highest_filled_and_lowest_empty_level_on_the_mesh_from_the_vacuum_eV": [-4.71, -3.98]}}, "free_atom's_unpaired_electrons": {"r²SCAN+rVV10": 2.0, "PBEsol": 2.0, "rev-vdW-DF2": 2.0, "HSE06+D3(BJ)": 2.0, "r²SCAN+rVV10 in VASP": 2.0}, "clean_slab_in_r²SCAN+rVV10": {"band_edges_from_the_vacuum_on_a_3x3_mesh_through_Gamma_eV": [-6.16, -4.39]}, "notes_on_the_results": {"doubts": ["The program questioned the state or energy of the free atom in PBEsol (fractionally_occupied_shell) and the free atom in rev-vdW-DF2 (fractionally_occupied_shell)."]}, "run_times": ["relaxations with a learned potential, and not DFT, 5 runs (49 to 50 atoms): 1 to 3 s each on one shared H100.", "search for a cluster's structures on the learned potential PET-MAD-S v1.6.0, 2 runs (49 to 50 atoms): 82 to 120 s each on 8 vCPUs (AMD EPYC, Intel Xeon).", "search for a cluster's structures on the learned potential PET-OMat-S v1.0.0, 2 runs (49 to 50 atoms): 77 to 180 s each on 8 vCPUs (AMD EPYC).", "r²SCAN+rVV10 points of a first look at a cluster, in our DFT code, 6 runs (49 to 50 atoms): 96 to 437 s each on 8 vCPUs (AMD EPYC 9755, Intel Xeon).", "r²SCAN+rVV10 points of a first look at a cluster (first steps chosen on PET-MAD-S v1.6.0, corrected to them), in our DFT code, 4 runs (49 to 50 atoms): 151 to 389 s each on 8 vCPUs (AMD EPYC 9755, Intel Xeon).", "r²SCAN+rVV10 points of a first look at a cluster (first steps chosen on PET-OMat-S v1.0.0, corrected to them), in our DFT code, 7 runs (49 to 50 atoms): 108 to 151 s each on 8 vCPUs (AMD EPYC 9755).", "r²SCAN+rVV10 points that relax a cluster (first steps chosen on PET-OMat-S v1.0.0, corrected to them), in our DFT code, 5 runs (49 to 50 atoms): 31 to 1,020 s each on 8 vCPUs (AMD EPYC 9755).", "r²SCAN+rVV10 points that relax a cluster, in our DFT code, 2 runs (49 to 50 atoms): 93 to 271 s each on 8 vCPUs (AMD EPYC 9755).", "r²SCAN+rVV10 points that relax a cluster (first steps chosen on PET-MAD-S v1.6.0, corrected to them), in our DFT code, 2 runs (49 to 50 atoms): 139 to 236 s each on 8 vCPUs (AMD EPYC 9755, Intel Xeon).", "r²SCAN+rVV10 points that relax a cluster, with the search for lower states (first steps chosen on PET-OMat-S v1.0.0, corrected to them), in our DFT code (50 atoms): 154 s on 16 vCPUs (AMD EPYC).", "PBEsol points that relax a cluster, with the search for lower states (first steps chosen on PET-OMat-S v1.0.0, corrected to them), in our DFT code (50 atoms): 139 s on 16 vCPUs (AMD EPYC 9755).", "rev-vdW-DF2 points that relax a cluster, with the search for lower states (first steps chosen on PET-OMat-S v1.0.0, corrected to them), in our DFT code (50 atoms): 101 s on 16 vCPUs (AMD EPYC).", "HSE06+D3(BJ) single point of a cluster on its slab, with the search for lower states, in our DFT code, 2 runs (49 to 50 atoms): 504 to 592 s each on 32 vCPUs (Intel Xeon).", "r²SCAN+rVV10 single points of a cluster lifted off its slab, with the search for lower states, in our DFT code (2 atoms): 69 s on 8 vCPUs (AMD EPYC 9755).", "r²SCAN+rVV10 scan of a sheet's lattice constant in our DFT code (3 atoms): 13 s on 8 vCPUs (AMD EPYC).", "r²SCAN+rVV10 relaxation of a clean slab in our DFT code (48 atoms): 125 s on 16 vCPUs (AMD EPYC).", "test of whether clusters break a slab's bonds, on the learned potential PET-MAD-S v1.6.0 (52 atoms): 54 s on 4 vCPUs (Intel Xeon).", "test of whether clusters break a slab's bonds, on the learned potential PET-OMat-S v1.0.0 (52 atoms): 42 s on 4 vCPUs (Intel Xeon).", "r²SCAN+rVV10 points that relax a cluster, with the search for lower states, in our DFT code (49 atoms): 265 s on 16 vCPUs (Intel Xeon).", "PBEsol scan of a sheet's lattice constant in our DFT code (3 atoms): 12 s on 8 vCPUs (AMD EPYC).", "PBEsol relaxation of a clean slab in our DFT code, 2 runs (48 atoms): 7 to 36 s each on 16 vCPUs (AMD EPYC).", "PBEsol points that relax a cluster, with the search for lower states, in our DFT code (49 atoms): 119 s on 16 vCPUs (Intel Xeon).", "rev-vdW-DF2 scan of a sheet's lattice constant in our DFT code (3 atoms): 16 s on 8 vCPUs (AMD EPYC).", "rev-vdW-DF2 relaxation of a clean slab in our DFT code, 2 runs (48 atoms): 13 to 48 s each on 16 vCPUs (AMD EPYC).", "rev-vdW-DF2 points that relax a cluster, with the search for lower states, in our DFT code (49 atoms): 150 s on 16 vCPUs (Intel Xeon).", "r²SCAN+rVV10 single point of a clean slab, with the search for lower states, in our DFT code (48 atoms): 108 s on 16 vCPUs (AMD EPYC).", "r²SCAN+rVV10 states of a free atom in our DFT code (1 atoms): 148 s on 8 vCPUs (AMD EPYC).", "r²SCAN+rVV10 single point of a clean slab, for its band edges, in our DFT code (48 atoms): 11 s on one H200.", "PBEsol single point of a clean slab, with the search for lower states, in our DFT code (48 atoms): 35 s on 16 vCPUs (AMD EPYC).", "PBEsol states of a free atom in our DFT code (1 atoms): 70 s on 8 vCPUs (AMD EPYC).", "rev-vdW-DF2 single point of a clean slab, with the search for lower states, in our DFT code (48 atoms): 43 s on 16 vCPUs (AMD EPYC).", "rev-vdW-DF2 states of a free atom in our DFT code (1 atoms): 54 s on 8 vCPUs (AMD EPYC).", "HSE06+D3(BJ) single point of a clean slab, with the search for lower states, in our DFT code (48 atoms): 298 s on 32 vCPUs (AMD EPYC).", "HSE06+D3(BJ) states of a free atom in our DFT code (1 atoms): 107 s on 8 vCPUs (AMD EPYC).", "HSE06+D3(BJ) single point of a clean slab, for its band edges, in our DFT code (48 atoms): 9 s on one H200."]}